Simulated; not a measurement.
{"formula": "La3BiSn4O14", "space_group": "R-3m", "property": "dielectric response", "method": {"name": "r²SCAN perturbation theory, at 0 K", "program": "dft", "known_error": "In our tests of r²SCAN on salts of Pb or Bi, without spin–orbit coupling, no electronic permittivity under 10 was compared with a measurement."}, "notes": ["The indices and the reflectance, at normal incidence, hold well below the gap and above the vibrations, and the polarisability is by Clausius and Mossotti's relation. A single permittivity is a mean over directions, and the single index and the reflectance follow from the mean electronic permittivity. The principal indices are listed lowest first, and the birefringence is their spread.", "Tensors have x along a and y in the plane of a and b, and a Born tensor is that of the atom at its site's listed position, with a row for each direction of the field. An element's sites are numbered in the structure's order.", "The listed frequencies are harmonic, at Γ and transverse, with each degenerate set given once, and a negative one is imaginary. Stability away from Γ wasn't calculated."], "caution": "Some of these results are doubtful; see the notes after them.", "values": {"static_permittivity": null, "electronic_permittivity": 4.49, "ionic_permittivity": null, "refractive_index": 2.12, "principal_refractive_indices": [2.103, 2.127, 2.127], "birefringence": 0.024, "reflectance_below_the_gap": 0.129, "electronic_polarisability_Å3_per_formula_unit": 39.3, "static_permittivity_tensor": null, "electronic_permittivity_tensor": [[4.52, 0, 0], [0, 4.52, 0], [0, 0, 4.42]], "born_charges_e": [{"site": "La", "mean": 4.14, "tensor": [[3.91, 0, 0], [0, 4.38, -0.37], [0, -0.54, 4.12]]}, {"site": "Bi", "mean": 4.89, "tensor": [[4.71, 0, 0], [0, 4.71, 0], [0, 0, 5.23]]}, {"site": "Sn1", "mean": 4.22, "tensor": [[4.44, 0, 0], [0, 4.44, 0], [0, 0, 3.77]]}, {"site": "Sn2", "mean": 4.26, "tensor": [[4.88, 0, 0], [0, 3.56, 0.09], [0, 0.1, 4.33]]}, {"site": "O1", "mean": -2.92, "tensor": [[-2.67, 0, 0], [0, -2.67, 0], [0, 0, -3.42]]}, {"site": "O2", "mean": -2.31, "tensor": [[-2.27, 0.11, 0.18], [0.11, -2.14, -0.1], [0.18, -0.1, -2.51]]}, {"site": "O3", "mean": -2.43, "tensor": [[-2.6, -0.02, -0.01], [-0.02, -2.62, 0.01], [-0.03, 0.02, -2.08]]}], "infrared_active_frequencies_cm-1": [-66, 92, 98, 103, 130, 133, 151, 181, 203, 205, 228, 249, 253, 269, 306, 318, 340, 365, 367, 377, 448, 572, 574, 644], "permittivity_that_each_adds": null, "other_optical_frequencies_cm-1": [70, 154, 217, 243, 276, 289, 298, 325, 387, 390, 479, 500, 501, 502, 514, 646, 693, 694], "highest_polar_longitudinal_frequency_cm-1": 652}, "structure": {"cell": {"a": 7.58, "c": 18.472}, "sites": [["La", "9d", 0.5, 0, 0.5], ["Bi", "3a", 0, 0, 0], ["Sn", "3b", 0, 0, 0.5], ["Sn", "9e", 0.5, 0, 0], ["O", "6c", 0, 0, 0.1237], ["O", "18h", 0.1369, 0.8631, 0.4435], ["O", "18h", 0.1366, 0.8634, 0.6931]], "relaxed_in": "r²SCAN", "starting_structure": "a guess, made by putting other elements into another crystal's structure, and relaxing or resizing it with learned potentials"}, "ground_state": {"method": "r²SCAN", "program": "dft", "energy_above_hull_meV_per_atom": 2, "magnetic_order": "none"}, "notes_on_the_results": {"notes": ["The static permittivity is too unsure to count as a result. A vibration at Γ is imaginary, at 66i cm⁻¹, so in r²SCAN the crystal would distort, unless zero-point motion or heat holds it. The ions' response holds only at a minimum. Moving the atoms along the vibration at 66i cm⁻¹ would lower the space group to Cm or C2, or further, depending on how its components are combined. From the electrons and the real vibrations alone, the static permittivity would be 18.9 in the plane of a and b and 20.6 along c, with a mean of 19.5. That leaves out a polar vibration that came out imaginary or at zero, so a real crystal's value may be far higher for a field along that vibration's dipole.", "The lowest optical vibration's kinetic energy is 66% Bi, 14% O and 11% La, and the highest one's 100% O.", "By site, the lowest vibration's kinetic energy is 66% Bi, 13% O3 and 11% La.", "The structure's symmetry forbids piezoelectricity.", "The remaining notes are on the crystal's structure and ground state.", "Without spin–orbit coupling, a wide gap in r²SCAN of an oxide of Bi is typically within about 10% of the measured edge of absorption."]}, "run_times": {"this_property": ["r²SCAN DFPT Γ-point phonons, permittivity and Born charges with their ground state (22 atoms, 3×3×3 k-mesh, further k-points of its own for the field's response): 36 s on 16 vCPUs (AMD EPYC)."]}}